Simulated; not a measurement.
{"formula": "FrHgCl2", "space_group": "I4mm", "property": "band gap", "method": {"name": "HSE06, without phonons or spin–orbit coupling, but for the values that name the coupling", "program": "dft", "known_error": "In our tests on 27 semiconductors to which it gave under 1 eV, HSE06 missed the measured gap by 0.2 eV on average."}, "notes": ["HSE06's band edges were sought on its k-mesh, at points where the ground state's bands lie at or near their edges, and where its own levels pointed to a narrower gap. So a place that symmetry doesn't fix is usually taken from those bands, and is only rough.", "The change that spin–orbit coupling makes to the gap is from HSE06 made self-consistent with it.", "In our tests on 16 gaps under 4 eV, HSE06 with the coupling was 0.2 eV narrower than measured on average, and it can be 1 eV narrower in an ionic crystal.", "Coordinates of k are in the reciprocal axes of the conventional cell.", "The remaining notes are on the crystal's structure and ground state.", "Nearly all the compounds of Fr from which the hull is built are copies of like elements' compounds, so a missing competing phase is likelier than usual."], "values": {"band_gap_eV": 0.9, "gap_type": "indirect, but nearly direct", "valence_top_at": "near k = (0.11, 0.07, 1)", "conduction_bottom_at": "zone-boundary point k = (0, 0, 1)", "least_direct_gap_eV": 0.92, "least_direct_gap_at": "zone-boundary point k = (0, 0, 1)", "band_gap_with_spin_orbit_eV": 0.85, "gap_type_with_spin_orbit": "indirect", "least_direct_gap_with_spin_orbit_eV": 0.9}, "structure": {"cell": {"a": 7.576, "c": 9.339}, "sites": [["Fr", "4b", 0, 0.5, 0], ["Hg", "2a", 0, 0, 0.1259], ["Hg", "2a", 0, 0, 0.8365], ["Cl", "8c", 0.243, 0.243, 0.7503]], "relaxed_in": "r²SCAN+rVV10", "starting_structure": "a guess, made by putting other elements into another crystal's structure, with its cell estimated from like compounds, by learned potentials and a fit to DFT's volumes"}, "ground_state": {"method": "r²SCAN+rVV10", "program": "dft", "energy_above_hull_meV_per_atom": 55, "band_gap_eV": 0.65, "band_gap_with_spin_orbit_eV": 0.6, "magnetic_order": "none"}, "notes_on_the_results": {"notes": ["At their nearest, the two edges' k-points lie 0.11 Å⁻¹ apart."]}, "run_times": {"this_property": ["HSE06 single point with band energies (8 atoms, 75 k-points, bands at 5 k-points): 45 s on 32 vCPUs (Intel Xeon).", "HSE06 single point with band energies (8 atoms, 16 k-points, bands at 2 k-points): 18 s on 16 vCPUs (Intel Xeon).", "HSE06+SOC single point with band energies (8 atoms, 16 k-points, bands at 2 k-points): 5.9 min on 32 vCPUs (Intel Xeon).", "Together these used 3.6 vCPU-hours."]}}